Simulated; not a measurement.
{"material": "P6₃/mmc MgMoN₂(0001) on P6₃/mmc MoSe₂(0001)", "family": "junctions of semiconductors and insulators", "design": {"substrate": "MoSe2", "film": "MgMoN2", "fit": 1}, "method": "One abrupt interface between two stoichiometric slabs in vacuum, at 0 K, with the film strained to the substrate. Indices are on the axes of each space group's standard setting. Each crystal was relaxed beforehand in r²SCAN+rVV10 in VASP. The learned potential PET-MAD ranked its faces and endings, and with D3 chose the arrangement, and but for magnetic metals and some other magnets set the film's thinning and inner displacements and each slab's far face, which DFT holds as they are. r²SCAN+rVV10 in our DFT code (PAW, 480 eV, dipole correction) relaxed up to 6 Å on each side of the interface, and the same atoms of each slab alone, for up to three pairs of endings. The values are those of the pair with the highest work of separation less the cost of its two cuts, which is the potential's less what the bare slabs gain in DFT. Band edges are those of the unstrained bulk crystals in HSE06, plus any spin–orbit shift from r²SCAN in VASP, lined up by the atoms' potentials in each slab's middle, and followed to the interface along any field there.", "check_against_measurements": {"summary": "The valence offsets were compared with published measurements on 103 pairs, whatever face was measured, and the conduction offsets on 40, many of them derived from measured gaps. They were 0.91 and 0.93 eV off (root mean square). Half of the valence offsets were within 0.38 eV, but 19 missed by over 1 eV, and the worst by 3.9 eV. Sorted afterwards, those with a face that is said to be made neutral by a partly filled plane, or with a warning of a field, did no better than predicting no change, and those with a gap of over 6 eV were about 1.2 eV off. The work and the dipole are unchecked. About a fifth of the library was added after this comparison: most of its magnets, ordered alloys and semimetals, every crystal of over 24 atoms, and those with Pr, Nd or a noble gas.", "properties": {"valence offset": {"bar": "missed, with a mean error in a change of 0.92 eV, against a bar of 0.35 and 1.76 for predicting no change", "least_change_taken_as_resolved": "0.95 eV"}, "conduction offset": {"bar": "missed, with a mean error in a change of 0.70 eV, against a bar of 0.35 and 1.42 for predicting no change", "least_change_taken_as_resolved": "0.95 eV"}}}, "warnings": ["Nothing tests how far the two crystals would react in time, or whether this interface could be grown. Other faces, endings or oxygen contents can give very different values."], "caution": "Some of these results are doubtful; see the notes after them.", "substrate": {"formula": "MoSe2", "space_group": "P6_3/mmc", "lattice_lengths_A": [3.31, 3.31, 13.126], "face": "(0001)", "cells_in_the_ending": 1, "outer_planes_before_relaxing": "Se, Mo at 1.7 Å", "on_the_relaxed_bare_face": "each element's outermost atom lies at a depth of 0.0 Å for Se and 1.7 Å for Mo", "hse06_gap_eV": 1.4, "r2scan_rvv10_gap_without_spin_orbit_coupling_eV": 1.0, "spin_orbit_coupling_included": true, "bare_ionisation_energy_eV": 5.4, "bare_electron_affinity_eV": 4.0}, "film": {"formula": "MgMoN2", "space_group": "P6_3/mmc", "lattice_lengths_A": [2.906, 2.906, 10.504], "face": "(0001)", "cells_in_the_ending": 2, "outer_planes_before_relaxing": "Mg, N₂ at 1.3 Å, Mo₂ at 2.6 Å", "on_the_relaxed_bare_face": "each element's outermost atom lies at a depth of 0.0 Å for Mg, 1.2 Å for N and 2.4 Å for Mo", "note": "The lattice lengths are the unstrained crystal's, and the bare levels the strained film's.", "hse06_gap_eV": 1.28, "r2scan_rvv10_gap_without_spin_orbit_coupling_eV": 0.87, "spin_orbit_coupling_included": true, "bare_ionisation_energy_eV": 3.15, "bare_electron_affinity_eV": 1.88}, "fit": "4 cells of MgMoN₂(0001) on 3 of MoSe₂(0001), with [11-20] along [1-100], in 28.5 Å² and 116 atoms; the film is strained by −1.4% and −1.4% in the plane and +0.6% along its normal", "values": {"valence_offset_eV": 1.11, "conduction_offset_eV": 0.99, "work_of_separation_J_per_m2": 0.95, "shortest_distance_across_A": 2.71, "interface_dipole_eV": -1.13, "alignment": "staggered (type II), with the lower conduction edge in MoSe₂ and the higher valence edge in MgMoN₂"}, "standard_errors": {"valence_offset_eV": 0.2, "conduction_offset_eV": 0.2, "interface_dipole_eV": 0.2}, "definitions": {"valence_offset_eV": "The film's valence edge less the substrate's.", "conduction_offset_eV": "The film's conduction edge less the substrate's.", "work_of_separation_J_per_m2": "The energy to part the interface into two relaxed slabs, with the film still strained.", "shortest_distance_across_A": "The shortest distance between an atom of the substrate and one of the film.", "interface_dipole_eV": "How far joining raises the film's levels against the substrate's, from where a common vacuum level puts them.", "standard_errors": "Rough allowances for tied endings, a field in a slab, charge in r²SCAN's bands or a semimetal's gap on the k-mesh. They aren't statistical, and leave out the method's own error."}, "search": ["the learned potential PET-MAD, with D3's dispersion, relaxed 32 placings, and has a work of separation of 1.51 J/m² for this one", "MoSe₂ ends, before relaxing and in one cell of its face, in Se, Mo at 1.7 Å", "MgMoN₂(0001) is made neutral by a partly filled outer plane, and ends, before relaxing and in 2 cells of its face, in Mg, N₂ at 1.3 Å, Mo₂ at 2.6 Å"], "other_endings": [], "bonding": "shortest distance across 2.71 Å (Mg–Se, the film's atom first); contacts within 1.17 times their covalent radii and 0.7 Å of both atoms' shortest: Mg–Se 14.1 per nm² at 2.71–3.04 Å", "structure": {"cell_A": [[0.0, 5.733, 0.0], [-4.965, -2.867, 0.0], [0.0, 0.0, 64.8]], "symbols": "Se Mo Se Se Mo Se Se Mo Se Se Mo Se Se Mo Se Se Mo Se Se Mo Se Se Mo Se Se Mo Se Se Mo Se Se Mo Se Se Mo Se Mg N N Mo Mo N N Mg Mg N N Mo Mo N N Mg Mg N N Mo Mo N N Mg Mg N N Mo Mo N N Mg Mg N N Mo Mo N N Mg Mg N N Mo Mo N N Mg Mg N N Mo Mo N N Mg Mg N N Mo Mo N N Mg Mg N N Mo Mo N N Mg Mg N N Mo Mo N N Mg", "substrate_atoms": 36, "positions_from_the_learned_potential_A": [[-1.65, 0.96, 6.75], [-3.31, 1.91, 8.41], [-1.65, 0.95, 10.06], [-3.31, 1.91, 13.34], [-1.66, 0.96, 15.0], [-3.31, 1.91, 16.66], [-1.66, 0.96, 19.9], [-3.31, 1.91, 21.56], [-1.66, 0.96, 23.22], [-3.36, 1.87, 26.52], [-1.67, 0.9, 28.16], [-3.35, 1.86, 29.75], [-3.31, 3.82, 6.75], [-4.96, -0.96, 8.41], [-3.31, 3.82, 10.06], [0.0, 1.91, 13.34], [-3.31, -1.91, 15.0], [0.0, 1.91, 16.66], [-3.31, -1.91, 19.9], [0.0, 1.91, 21.56], [-3.31, -1.91, 23.22], [-0.05, 1.88, 26.49], [-3.36, -1.91, 28.15], [-0.04, 1.87, 29.83], [-4.96, 0.96, 6.75], [-1.65, 4.78, 8.41], [-4.96, 0.95, 10.06], [-1.66, 4.78, 13.34], [0.0, 3.82, 15.0], [-1.66, 4.78, 16.66], [0.0, 3.82, 19.9], [-1.66, 4.78, 21.56], [0.0, 3.82, 23.22], [-1.7, 4.74, 26.48], [-0.08, 3.77, 28.16], [-1.72, -0.99, 29.85], [-0.73, 4.78, 58.05], [-1.58, 0.48, 56.85], [-4.09, 1.91, 56.79], [-4.89, 0.47, 55.54], [-2.44, 1.91, 55.6], [-1.61, 0.48, 54.3], [-4.07, 1.91, 54.26], [-0.78, 4.78, 52.95], [-3.25, 0.48, 52.95], [-4.91, 0.48, 51.6], [-2.43, 1.91, 51.6], [-1.6, 0.48, 50.3], [-4.09, 1.91, 50.3], [-4.91, 0.48, 49.0], [-2.43, 1.91, 49.0], [-0.77, 4.78, 47.66], [-3.26, 0.48, 47.66], [-1.6, 0.48, 46.31], [-4.08, 1.91, 46.31], [-4.91, 0.48, 45.02], [-2.43, 1.91, 45.02], [-1.6, 0.48, 43.72], [-4.08, 1.91, 43.72], [-0.77, 4.78, 42.37], [-3.26, 0.48, 42.37], [-4.91, 0.48, 41.03], [-2.43, 1.91, 41.03], [-1.6, 0.48, 39.73], [-4.09, 1.91, 39.73], [-4.91, 0.48, 38.43], [-2.43, 1.91, 38.43], [-0.77, 4.78, 37.08], [-3.26, 0.48, 37.08], [-1.58, 0.48, 35.78], [-4.09, 1.91, 35.74], [-4.92, 0.48, 34.43], [-2.41, 1.91, 34.49], [-1.62, 0.48, 33.24], [-4.06, 1.91, 33.18], [-3.23, 0.47, 31.98], [-0.73, 1.91, 58.05], [-1.58, 3.34, 56.85], [-4.09, -0.96, 56.79], [-4.89, -2.39, 55.54], [-2.44, -0.96, 55.6], [-1.61, 3.34, 54.3], [-4.07, -0.96, 54.26], [-0.78, 1.91, 52.95], [-3.25, 3.35, 52.95], [-4.91, -2.39, 51.6], [-2.43, -0.96, 51.6], [-1.6, 3.34, 50.3], [-4.09, -0.96, 50.3], [-4.91, -2.39, 49.0], [-2.43, -0.95, 49.0], [-0.77, 1.91, 47.66], [-3.26, 3.34, 47.66], [-1.6, 3.34, 46.31], [-4.08, -0.96, 46.31], [-4.91, -2.39, 45.02], [-2.43, -0.96, 45.02], [-1.6, 3.34, 43.72], [-4.08, -0.95, 43.72], [-0.77, 1.91, 42.37], [-3.26, 3.34, 42.37], [-4.91, -2.39, 41.03], [-2.43, -0.96, 41.03], [-1.6, 3.34, 39.73], [-4.09, -0.96, 39.73], [-4.91, -2.39, 38.43], [-2.43, -0.95, 38.43], [-0.77, 1.91, 37.08], [-3.26, 3.35, 37.08], [-1.59, 3.34, 35.78], [-4.09, -0.95, 35.74], [-4.92, -2.39, 34.43], [-2.41, -0.96, 34.5], [-1.62, 3.34, 33.24], [-4.05, -0.96, 33.18], [-3.23, 3.36, 31.96]], "relaxed_positions_A": [[-1.65, 0.96, 6.75], [-3.31, 1.91, 8.41], [-1.65, 0.95, 10.06], [-3.31, 1.91, 13.34], [-1.66, 0.96, 15.0], [-3.31, 1.91, 16.66], [-1.66, 0.96, 19.9], [-3.31, 1.91, 21.56], [-1.66, 0.96, 23.22], [-3.35, 1.87, 26.48], [-1.62, 0.9, 28.09], [-3.33, 1.87, 29.71], [-3.31, 3.82, 6.75], [-4.96, -0.96, 8.41], [-3.31, 3.82, 10.06], [0.0, 1.91, 13.34], [-3.31, -1.91, 15.0], [0.0, 1.91, 16.66], [-3.31, -1.91, 19.9], [0.0, 1.91, 21.56], [-3.31, -1.91, 23.22], [-0.03, 1.9, 26.41], [-3.34, -1.88, 28.08], [-0.02, 1.89, 29.8], [-4.96, 0.96, 6.75], [-1.65, 4.78, 8.41], [-4.96, 0.95, 10.06], [-1.66, 4.78, 13.34], [0.0, 3.82, 15.0], [-1.66, 4.78, 16.66], [0.0, 3.82, 19.9], [-1.66, 4.78, 21.56], [0.0, 3.82, 23.22], [-1.7, 4.76, 26.41], [-0.1, 3.78, 28.1], [-1.72, -0.97, 29.82], [-0.72, 4.78, 58.07], [-1.57, 0.47, 56.87], [-4.08, 1.91, 56.81], [-4.88, 0.47, 55.56], [-2.43, 1.91, 55.62], [-1.6, 0.48, 54.31], [-4.06, 1.91, 54.28], [-0.77, 4.78, 52.97], [-3.24, 0.48, 52.97], [-4.9, 0.48, 51.62], [-2.42, 1.91, 51.62], [-1.59, 0.48, 50.32], [-4.08, 1.91, 50.32], [-4.9, 0.48, 49.02], [-2.42, 1.91, 49.02], [-0.76, 4.78, 47.68], [-3.25, 0.48, 47.68], [-1.59, 0.48, 46.33], [-4.07, 1.91, 46.33], [-4.9, 0.48, 45.03], [-2.42, 1.91, 45.03], [-1.59, 0.48, 43.74], [-4.07, 1.91, 43.74], [-0.76, 4.78, 42.39], [-3.25, 0.48, 42.39], [-4.9, 0.48, 41.05], [-2.42, 1.91, 41.05], [-1.59, 0.48, 39.75], [-4.08, 1.91, 39.75], [-4.9, 0.48, 38.45], [-2.42, 1.91, 38.45], [-0.76, 4.78, 37.09], [-3.25, 0.48, 37.09], [-1.58, 0.48, 35.78], [-4.09, 1.91, 35.75], [-4.92, 0.48, 34.44], [-2.41, 1.91, 34.5], [-1.61, 0.48, 33.26], [-4.06, 1.91, 33.19], [-3.23, 0.47, 32.03], [-0.72, 1.91, 58.07], [-1.57, 3.34, 56.87], [-4.08, -0.96, 56.81], [-4.88, -2.39, 55.56], [-2.43, -0.96, 55.62], [-1.6, 3.34, 54.31], [-4.06, -0.96, 54.28], [-0.77, 1.91, 52.97], [-3.24, 3.34, 52.97], [-4.9, -2.39, 51.62], [-2.42, -0.96, 51.62], [-1.59, 3.34, 50.32], [-4.08, -0.96, 50.32], [-4.9, -2.39, 49.02], [-2.42, -0.96, 49.02], [-0.76, 1.91, 47.68], [-3.25, 3.34, 47.68], [-1.59, 3.34, 46.33], [-4.07, -0.96, 46.33], [-4.9, -2.39, 45.03], [-2.42, -0.96, 45.03], [-1.59, 3.34, 43.74], [-4.07, -0.96, 43.74], [-0.76, 1.91, 42.39], [-3.25, 3.34, 42.39], [-4.9, -2.39, 41.05], [-2.42, -0.96, 41.05], [-1.59, 3.34, 39.75], [-4.08, -0.96, 39.75], [-4.9, -2.39, 38.45], [-2.42, -0.96, 38.45], [-0.76, 1.91, 37.09], [-3.25, 3.34, 37.09], [-1.58, 3.34, 35.78], [-4.09, -0.96, 35.75], [-4.92, -2.39, 34.44], [-2.4, -0.96, 34.5], [-1.61, 3.34, 33.26], [-4.05, -0.96, 33.2], [-3.23, 3.35, 32.02]], "largest_force_eV_per_A": 0.026}, "notes_on_the_results": {"warnings": ["Alone, the slab of MgMoN₂ has states deep in its gap, as a face that isn't fully reconstructed does. Its bare levels, the dipole and the work may therefore be far from a real surface's, and so may the line-up where the crystals hardly bond.", "In r²SCAN's narrower gaps the two crystals' bands overlap, so charge that passes between them may make the offsets too small."]}, "run_times": ["structure search with the learned potential PET-MAD and D3 (116 atoms): 183 s on 16 vCPUs (AMD EPYC).", "r²SCAN+rVV10 potentials and edges of a bulk crystal in our DFT code, 2 runs (6 to 8 atoms): 4 to 5 s each on 16 vCPUs (AMD EPYC).", "HSE06 band edges of a bulk crystal in our DFT code, 2 runs (6 to 8 atoms): 5 to 9 s each on 16 vCPUs (AMD EPYC).", "r²SCAN+rVV10 relaxation of a slab in our DFT code, 3 runs (36 to 116 atoms): 81 to 878 s each on 16 vCPUs (Intel Xeon).", "r²SCAN+rVV10 single point of a slab in our DFT code, 3 runs (36 to 116 atoms): 27 to 486 s each on 16 vCPUs (Intel Xeon)."]}